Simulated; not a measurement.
{"formula": "Y6RhBr10", "space_group": "P-1", "property": "magnetic ground state among collinear orders", "method": {"name": "r²SCAN+rVV10", "program": "dft", "known_error": "On insulators without a U in our tests, it told rightly whether a magnet has a net moment or is an antiferromagnet in 124 of 135, missed measured ordered moments by 0.4 μB on average, and gave an order to 9 of 22 that really have none. Its competing phases and elements may have used any of our builds. Put on one zero, their energies agreed within 0.13 meV per atom in nine of ten, but about one magnetic run in fifty ended in another state."}, "notes": ["The moments are spins alone, and a site's is that within a sphere whose radius is about 0.4 of its atom's shortest bond.", "A label such as Y1 counts that element's sites, in the structure's order."], "caution": "Some of these results are doubtful; see the notes after them.", "values": {"magnetic_order": "ferromagnetic", "kind_of_order_is_decided_in_this_method": false, "net_moment_μB_per_formula_unit": 1.0, "magnetisation_T": 0.022, "site_moments_μB": {"Y1": 0.06, "Y2": 0.05, "Y3": 0.05, "Rh": -0.06}, "list_of_orders": [{"order": "parallel spins", "energy_meV_per_magnetic_atom": 0}, {"order": "no moments", "energy_meV_per_magnetic_atom": 14.2}]}, "structure": {"cell": {"a": 7.239, "b": 8.975, "c": 9.097, "alpha": 108.78, "beta": 97.24, "gamma": 106.03}, "sites": [["Y", "2i", 0.0268, 0.7017, 0.9082], ["Y", "2i", 0.125, 0.0444, 0.7456], ["Y", "2i", 0.3741, 0.1426, 0.1839], ["Rh", "1a", 0, 0, 0], ["Br", "2i", 0.0896, 0.373, 0.8211], ["Br", "2i", 0.2011, 0.7302, 0.64], ["Br", "2i", 0.2666, 0.0885, 0.4654], ["Br", "2i", 0.3657, 0.4681, 0.278], ["Br", "2i", 0.4485, 0.8163, 0.088]], "relaxed_in": "r²SCAN+rVV10", "starting_structure": "a guess, made by putting other elements into another crystal's structure, and relaxing or resizing it with learned potentials"}, "ground_state": {"method": "r²SCAN+rVV10", "program": "dft", "energy_above_hull_meV_per_atom": 0}, "notes_on_the_results": {"notes": ["By their coarse meshes of k-points, the list's energies can be several meV off.", "The magnetic order is undecided, since a rougher run with opposed spins, which are slight within the atomic spheres, ended near or below parallel spins and wasn't followed up. The values are for the lowest of the other states. The pairs that Br bridges at over 140° are Y–Br–Y at 5.87 Å (175 to 176°) and 5.97 Å (175°), all parallel.", "No state is clearly lower than this one, of those found from nine collinear starts. The list's distances and energies, per Y or Rh atom, are from rougher runs with fewer k-points, on the structure relaxed from parallel spins. With the two compared states relaxed and with the full k-points, the best other state lies 12.6 meV per Y or Rh atom higher. One rougher run, whose opposed spins are slight within the atomic spheres, ended level with parallel spins, and isn't counted among the other states. So parallel spins may lead by less or not at all.", "In r²SCAN+rVV10, a gap as narrow as this crystal's is often half the real one, or less."]}}